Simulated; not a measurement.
{"property": "nucleation of a metal on a surface: a small cluster, flat against heaped", "metal": "W", "atoms": 5, "substrate": "monolayer h-BN", "series": ["W clusters on monolayer h-BN, by the number of atoms", "Clusters of 5 atoms on monolayer h-BN, by the metal", "Clusters of 5 W atoms, by the substrate"], "slab": "It's one free-standing layer. Its cell has 50 atoms.", "method": "Plane-wave PAW DFT in our DFT code, with a dipole correction, a 2×2 k-mesh and 0.03 eV of Gaussian smearing, from which the energies are extrapolated to none. r²SCAN+rVV10 (cutoff 510 eV) chose the structures. PBEsol (510 eV) and rev-vdW-DF2 (510 eV) relaxed those again wherever they give a value, with no wider search. Each of these has its own lattice constant. In our DFT code each final energy had a search for lower electronic states with collinear spins, which doesn't try every magnetic order. There is no spin–orbit, zero-point or thermal term, and no vibrations were calculated. The free atom is in each method's lowest state, which needn't be the real atom's.", "search": "The learned potentials PET-MAD-S v1.6.0 and PET-OMat-S v1.0.0 (with D3) and a third one relaxed 470 random, grown and altered starts, and any that split or came within 4.3 Å of its periodic image was dropped. r²SCAN+rVV10 at 450 eV on a 1×1 k-mesh shifted off Γ began to relax 19 of their low structures, and went on with 5, of which 3 had the full settings. A potential also chose some of the relaxations' steps, but every structure here ends on DFT's own forces (at most 0.06 eV/Å, or 0.08 in the other relaxed methods).", "definitions": "A cluster is heaped if an atom sits on top of others, or stands over 1.2 Å above one and clearly further from the slab, so an upright one counts. Any other is called flat, and can be tilted, puckered or even three-dimensional. Either may be a saddle. One under which a bond of the slab has parted counts apart, as reacted. Reactions, alloying and defects weren't searched for. But for their difference, the energies are of the lower of flat and heaped, and a positive binding is a gain.", "known_errors": "This method missed our own marks against measurements. In r²SCAN+rVV10, dimers' binding on metals had a median error of 47% (0.09 eV; always guessing the measured median gives 34%), too strong in 6 of 14, with the right sign in 10 of 11 changes over 0.1 eV. Lone atoms' binding, nearly all on metals, had a median error of 26% (0.53 eV; always guessing the measured median gives 15%), too strong in 21 of 26, with the right sign in 48 of 62 changes over 0.1 eV. Whether the flat cluster of six is the lower gave the observed wetting in 50 of 59 pairs, and wrongly said 'wets' in 9 and 'does not wet' in 0, while guessing that metals alone are wetted gets 50. No nitride, silica or passivated face was among these. A search of twice the effort from another seed, on 25 random pairs of this sort, ended over 0.1 eV lower for 8 of 129 structures and as much higher for 1 (by at most 1.2 eV, or 11% of that one's binding against free atoms). It found 6 forms that the first hadn't, and missed 3. With a denser mesh (and a metal one layer thicker) or a wider sheet, the binding per atom of 12 clusters of four against free atoms moved by at most 0.09 eV (2%). Heaped less flat moved by at most 0.11 eV (10% of its mean size), but for one case whose new search missed the lowest heap, by 2.0 eV.", "energies_eV": {"heaped less flat, for the whole cluster (positive if flat is lower)": {"r²SCAN+rVV10": -2.13, "PBEsol": -1.86, "rev-vdW-DF2": -2.26}, "binding per atom, against lone adatoms": {"r²SCAN+rVV10": 3.86, "PBEsol": 4.83, "rev-vdW-DF2": 4.57}, "binding of the last atom, against a lone adatom": {"r²SCAN+rVV10": 5.89, "PBEsol": 6.93, "rev-vdW-DF2": 6.6}, "energy per atom over the bulk metal": {"r²SCAN+rVV10": 4.15, "PBEsol": 4.0, "rev-vdW-DF2": 3.81}, "binding per atom, against free atoms": {"r²SCAN+rVV10": 4.2, "PBEsol": 5.15, "rev-vdW-DF2": 4.92}, "binding against two clusters, of 3 and 2 atoms": {"r²SCAN+rVV10": 6.59, "PBEsol": 6.83, "rev-vdW-DF2": 6.8}}, "agreement_on_the_sign": {"heaped less flat, for the whole cluster (positive if flat is lower)": "all 3 methods agree", "binding per atom, against lone adatoms": "all 3 methods agree"}, "structures_in_r²SCAN+rVV10": {"surface_cell_ang": [[12.5, 0.0], [6.25, 10.82]], "flat": {"shape": "planar", "raised_atoms": 0, "distances_between_neighbours_ang": [2.27, 2.35, 2.4, 2.49, 2.5, 2.7, 2.75], "each_atom's_nearest_in_the_slab_ang": ["N 2.14, B 2.45, B 2.46", "N 2.19, B 2.44, B 2.52", "N 2.23, B 2.52", "N 2.26, B 2.52, B 2.58", "N 2.22, B 2.48, B 2.50"], "heights_over_the_clean_slab's_highest_atom_but_H_ang": [2.39, 2.51, 2.47, 2.48, 2.44], "largest_move_of_a_slab_atom_but_H_ang": 0.46, "bader_charge_e": 1.23, "atoms'_Hirshfeld_moments_muB": [0.2, -0.9, -1.1, 0.9, -0.9], "moment_of_the_cell_muB": -2.0, "highest_filled_and_lowest_empty_level_on_the_mesh_from_the_vacuum_eV": [-4.53, -3.98], "binding_within_the_cluster_lifted_off_and_frozen_eV": 15.64, "binding_of_that_frozen_cluster_to_the_slab_eV": 3.22, "distance_to_its_periodic_image_ang": 7.5, "atoms_from_its_middle_ang": ["W 0.07 -0.92 -0.07", "W 1.24 1.12 0.05", "W -1.46 1.37 0.01", "W -2.41 -0.69 0.02", "W 2.56 -0.89 -0.02"], "nearest_slab_atoms_ang": ["N 0.03 -0.87 -2.21", "N 1.29 1.35 -2.13", "N 2.57 -0.87 -2.23", "N -1.26 1.35 -2.21", "N -2.52 -0.87 -2.22", "B 0.01 0.60 -2.00", "B 1.31 -1.63 -2.05", "B 2.59 0.60 -2.01", "B -1.25 -1.61 -2.08", "B -2.54 0.61 -2.14", "B 3.80 -1.59 -2.47", "B -1.24 2.79 -2.46", "B -3.75 -1.59 -2.44", "B 1.28 2.78 -2.39", "N -3.75 1.32 -2.48", "N 1.28 -3.05 -2.40", "N -1.23 -3.05 -2.36"]}, "heaped": {"shape": "three-dimensional", "raised_atoms": 3, "distances_between_neighbours_ang": [2.27, 2.31, 2.31, 2.45, 2.45, 2.49, 2.49, 2.87, 2.87], "each_atom's_nearest_in_the_slab_ang": ["B 4.75", "N 3.87", "N 2.31, B 2.45", "B 3.58", "N 2.31, B 2.45"], "heights_over_the_clean_slab's_highest_atom_but_H_ang": [5.25, 3.84, 2.63, 3.86, 2.63], "largest_move_of_a_slab_atom_but_H_ang": 0.53, "bader_charge_e": 0.46, "atoms'_Hirshfeld_moments_muB": [0.1, 0.7, 0.3, 0.5, 0.3], "moment_of_the_cell_muB": 2.0, "highest_filled_and_lowest_empty_level_on_the_mesh_from_the_vacuum_eV": [-3.66, -2.95], "binding_within_the_cluster_lifted_off_and_frozen_eV": 19.16, "binding_of_that_frozen_cluster_to_the_slab_eV": 1.83, "distance_to_its_periodic_image_ang": 9.5, "atoms_from_its_middle_ang": ["W 0.00 -0.03 1.61", "W 0.00 1.80 0.20", "W 1.16 0.02 -1.01", "W 0.00 -1.81 0.22", "W -1.16 0.02 -1.01"], "nearest_slab_atoms_ang": ["N -1.30 0.26 -3.30", "N 1.29 0.26 -3.31", "B 0.00 -0.50 -3.11", "B 2.52 -0.48 -3.53", "B -2.53 -0.48 -3.53", "B -1.26 1.71 -3.51", "B 1.26 1.71 -3.51"]}}, "lone_adatom": {"binding_against_the_free_atom_eV": {"r²SCAN+rVV10": 0.34, "PBEsol": 0.32, "rev-vdW-DF2": 0.35}, "in_r²SCAN+rVV10": {"each_atom's_nearest_in_the_slab_ang": ["N 2.71, B 3.06, B 3.07, B 3.07"], "heights_over_the_clean_slab's_highest_atom_but_H_ang": [2.71], "largest_move_of_a_slab_atom_but_H_ang": 0.01, "bader_charge_e": 0.08, "atoms'_Hirshfeld_moments_muB": [5.5], "moment_of_the_cell_muB": 6.0, "highest_filled_and_lowest_empty_level_on_the_mesh_from_the_vacuum_eV": [-3.95, -2.05]}}, "free_atom's_unpaired_electrons": {"r²SCAN+rVV10": 6.0, "PBEsol": 6.0, "rev-vdW-DF2": 6.0, "HSE06+D3(BJ)": 6.0, "r²SCAN+rVV10 in VASP": 6.0}, "bulk_metal_cohesive_energy_eV": {"r²SCAN+rVV10": 8.35, "PBEsol": 9.14, "rev-vdW-DF2": 8.73}, "clean_slab_in_r²SCAN+rVV10": {"band_edges_from_the_vacuum_on_a_3x3_mesh_through_Gamma_eV": [-6.04, -0.84]}, "other_runs": "Those of the lone adatom, the clean slab and the other references are in this pair's record of two atoms, and each smaller cluster's in its own.", "run_times": ["relaxations with a learned potential, and not DFT, 5 runs (55 atoms): 1 to 30 s each on one shared H100.", "search for a cluster's structures on the learned potential PET-MAD-S v1.6.0 (55 atoms): 497 s on 8 vCPUs (AMD EPYC).", "search for a cluster's structures on the learned potential PET-OMat-S v1.0.0 (55 atoms): 336 s on 8 vCPUs (AMD EPYC).", "r²SCAN+rVV10 points of a first look at a cluster (first steps chosen on PET-MAD-S v1.6.0, corrected to them), in our DFT code, 5 runs (55 atoms): 121 to 188 s each on 8 vCPUs (AMD EPYC).", "r²SCAN+rVV10 points of a first look at a cluster (first steps chosen on PET-OMat-S v1.0.0, corrected to them), in our DFT code, 10 runs (55 atoms): 95 to 236 s each on 8 vCPUs (AMD EPYC).", "r²SCAN+rVV10 points of a first look at a cluster, in our DFT code, 4 runs (55 atoms): 87 to 174 s each on 8 vCPUs (AMD EPYC).", "r²SCAN+rVV10 points that relax a cluster (first steps chosen on PET-MAD-S v1.6.0, corrected to them), in our DFT code, 3 runs (55 atoms): 142 to 247 s each on 8 vCPUs (AMD EPYC).", "r²SCAN+rVV10 points that relax a cluster (first steps chosen on PET-OMat-S v1.0.0, corrected to them), in our DFT code (55 atoms): 128 s on 8 vCPUs (AMD EPYC).", "r²SCAN+rVV10 points that relax a cluster, in our DFT code (55 atoms): 97 s on 8 vCPUs (AMD EPYC).", "r²SCAN+rVV10 points that relax a cluster, with the search for lower states (first steps chosen on PET-OMat-S v1.0.0, corrected to them), in our DFT code (55 atoms): 374 s on 16 vCPUs (AMD EPYC).", "r²SCAN+rVV10 points that relax a cluster, with the search for lower states (first steps chosen on PET-MAD-S v1.6.0, corrected to them), in our DFT code (55 atoms): 1,036 s on 16 vCPUs (AMD EPYC).", "r²SCAN+rVV10 points that relax a cluster, with the search for lower states, in our DFT code (55 atoms): 308 s on 16 vCPUs (AMD EPYC).", "PBEsol points that relax a cluster, with the search for lower states (first steps chosen on PET-MAD-S v1.6.0, corrected to them), in our DFT code (55 atoms): 347 s on 16 vCPUs (AMD EPYC).", "rev-vdW-DF2 points that relax a cluster, with the search for lower states (first steps chosen on PET-MAD-S v1.6.0, corrected to them), in our DFT code (55 atoms): 810 s on 16 vCPUs (AMD EPYC).", "r²SCAN+rVV10 single points of a cluster lifted off its slab, with the search for lower states, in our DFT code, 2 runs (5 atoms): 322 to 567 s each on 8 vCPUs (AMD EPYC).", "PBEsol points that relax a cluster, with the search for lower states, in our DFT code (55 atoms): 241 s on 16 vCPUs (AMD EPYC).", "rev-vdW-DF2 points that relax a cluster, with the search for lower states, in our DFT code (55 atoms): 211 s on 16 vCPUs (AMD EPYC)."]}